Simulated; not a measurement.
{"formula": "Sc2Si9B36C", "space_group": "Cm", "property": "elastic stiffness", "method": {"name": "r²SCAN, from the stresses under strains of about 1% with the atoms relaxed, at 0 K", "program": "dft", "known_error": "In our tests of r²SCAN on semiconductors and insulators without moments, the bulk modulus was typically 6% from the measured one (167 crystals), and the shear modulus 4%, mostly too high (57)."}, "notes": ["The constants are the independent ones, in Voigt's notation, with x along a and y in the plane of a and b.", "The first three moduli are a polycrystal's, as Hill's means of Reuss's and Voigt's bounds, and they give the sound speeds and the Debye temperature. The hydrostatic bulk modulus is a single crystal's, in the limit of zero pressure. The minimum conductivity is Cahill's estimate of what vibrations alone would carry in the same solid fully disordered, at high temperature, and isn't the crystal's.", "An elastically stable crystal can still have unstable vibrations.", "The remaining notes are on the crystal's structure and ground state.", "In an intermetallic compound, boride, carbide or silicide of a transition metal, the gap in r²SCAN can be too wide as well as too narrow."], "structure": {"cell": {"a": 12.399, "b": 10.061, "c": 7.943, "beta": 105.45}, "sites": [["Sc", "4b", 0.0019, 0.2509, -0.0027], ["Si", "2a", 0.0119, 0, 0.8411], ["Si", "2a", 0.1763, 0, 0.0739], ["Si", "2a", 0.3184, 0, 0.9287], ["Si", "2a", 0.4858, 0, 0.1551], ["Si", "2a", 0.7946, 0, 0.4569], ["Si", "4b", 0.2093, 0.1948, 0.2438], ["Si", "4b", 0.2911, 0.1936, 0.7571], ["B", "2a", 0.6235, 0, 0.0542], ["B", "2a", 0.7326, 0, 0.7739], ["B", "2a", 0.755, 0, 0.2043], ["B", "2a", 0.8715, 0, 0.9352], ["B", "4b", 0.0143, 0.157, 0.6777], ["B", "4b", 0.0385, 0.0865, 0.4805], ["B", "4b", 0.0528, 0.3248, 0.7011], ["B", "4b", 0.0925, 0.2211, 0.3774], ["B", "4b", 0.1029, 0.3708, 0.5168], ["B", "4b", 0.1326, 0.2069, 0.6082], ["B", "4b", 0.138, 0.4097, 0.8716], ["B", "4b", 0.2133, 0.3548, 0.0799], ["B", "4b", 0.2834, 0.3563, 0.9104], ["B", "4b", 0.3584, 0.4094, 0.1245], ["B", "4b", 0.3694, 0.1999, 0.3924], ["B", "4b", 0.4013, 0.3545, 0.4944], ["B", "4b", 0.4098, 0.214, 0.6261], ["B", "4b", 0.4469, 0.3213, 0.3013], ["B", "4b", 0.4616, 0.0837, 0.5226], ["B", "4b", 0.4893, 0.1516, 0.3264], ["C", "2a", 0.6826, 0, 0.5656]], "relaxed_in": "r²SCAN", "starting_structure": "a guess, made by putting other elements into another crystal's structure, and relaxing or resizing it with learned potentials"}, "values": {"bulk_modulus_GPa": 173, "shear_modulus_GPa": 139, "young_modulus_GPa": 329, "poisson_ratio": 0.18, "elastically_stable": true, "elastic_constants_GPa": {"C11": 355, "C12": 49.0, "C13": 103, "C22": 391, "C23": 88.3, "C33": 336, "C44": 164, "C55": 162, "C66": 106, "C15": -6.0, "C25": -0.9, "C35": 34.5, "C46": 10.3}, "density_g_per_cm3": 2.59, "hydrostatic_bulk_modulus_GPa": 173, "bulk_modulus_bounds_GPa": [173, 174], "shear_modulus_bounds_GPa": [136, 143], "universal_anisotropy_index": 0.26, "bulk_over_shear_modulus": 1.24, "young_moduli_along_x_y_z_GPa": [321, 366, 284], "linear_compressibilities_along_x_y_z_per_TPa": [2.0, 1.88, 1.9], "longitudinal_sound_speed_km_per_s": 11.8, "transverse_sound_speed_km_per_s": 7.34, "mean_sound_speed_km_per_s": 8.08, "debye_temperature_K": 1119, "minimum_lattice_thermal_conductivity_W_per_m_K": 3.2}, "ground_state": {"method": "r²SCAN", "program": "dft", "energy_above_hull_meV_per_atom": 0, "magnetic_order": "none"}, "run_times": {"this_property": ["r²SCAN relaxation in a fixed cell for the elastic constants, 9 runs (48 atoms, 120 k-points): from 52 s (3 steps) to 2.1 min (5 steps) on 16 vCPUs (AMD EPYC), summing to 15 min."]}}